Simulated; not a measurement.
{"material": "P2₁/c La₂Si₂O₇(001) on C2/c CaGa₄O₇(100)", "family": "junctions of semiconductors and insulators", "design": {"substrate": "CaGa4O7", "film": "La2Si2O7", "fit": 1}, "method": "One abrupt interface between two stoichiometric slabs in vacuum, at 0 K, with the film strained to the substrate. Indices are on the axes of each space group's standard setting. Each crystal was relaxed beforehand in r²SCAN+rVV10 in VASP. The learned potential PET-MAD ranked its faces and endings, and with D3 chose the arrangement, and but for magnetic metals and some other magnets set the film's thinning and inner displacements and each slab's far face, which DFT holds as they are. r²SCAN+rVV10 in our DFT code (PAW, 480 eV, dipole correction) relaxed up to 6 Å on each side of the interface, and the same atoms of each slab alone, for up to three pairs of endings. The values are those of the pair with the highest work of separation less the cost of its two cuts, which is the potential's less what the bare slabs gain in DFT. Band edges are those of the unstrained bulk crystals in HSE06, plus any spin–orbit shift from r²SCAN in VASP, lined up by the atoms' potentials in each slab's middle, and followed to the interface along any field there.", "check_against_measurements": {"summary": "The valence offsets were compared with published measurements on 103 pairs, whatever face was measured, and the conduction offsets on 40, many of them derived from measured gaps. They were 0.91 and 0.93 eV off (root mean square). Half of the valence offsets were within 0.38 eV, but 19 missed by over 1 eV, and the worst by 3.9 eV. Sorted afterwards, those with a face that is said to be made neutral by a partly filled plane, or with a warning of a field, did no better than predicting no change, and those with a gap of over 6 eV were about 1.2 eV off. The work and the dipole are unchecked. About a fifth of the library was added after this comparison: most of its magnets, ordered alloys and semimetals, every crystal of over 24 atoms, and those with Pr, Nd or a noble gas.", "properties": {"valence offset": {"bar": "missed, with a mean error in a change of 0.92 eV, against a bar of 0.35 and 1.76 for predicting no change", "least_change_taken_as_resolved": "0.95 eV"}, "conduction offset": {"bar": "missed, with a mean error in a change of 0.70 eV, against a bar of 0.35 and 1.42 for predicting no change", "least_change_taken_as_resolved": "0.95 eV"}}}, "warnings": ["Only those faces of La₂Si₂O₇ that have small cells were tried, so it may have one of lower energy.", "Nothing tests how far the two crystals would react in time, or whether this interface could be grown. Other faces, endings or oxygen contents can give very different values."], "caution": "Some of these results are doubtful; see the notes after them.", "substrate": {"formula": "CaGa4O7", "space_group": "C2/c", "lattice_lengths_A": [13.099, 9.117, 5.619], "face": "(100)", "cells_in_the_ending": 1, "outer_planes_before_relaxing": "O₂, Ga₂ at 0.4 Å, Ga₂O₄ at 1.0 Å, Ca₂O₂ at 2.4 Å", "on_the_relaxed_bare_face": "each element's outermost atom lies at a depth of 0.0 Å for O, 0.7 Å for Ga and 2.3 Å for Ca", "hse06_gap_eV": 4.48, "r2scan_rvv10_gap_without_spin_orbit_coupling_eV": 3.27, "spin_orbit_coupling_included": true, "bare_ionisation_energy_eV": 8.28, "bare_electron_affinity_eV": 3.8}, "film": {"formula": "La2Si2O7", "space_group": "P2_1/c", "lattice_lengths_A": [5.424, 8.746, 14.177], "face": "(001)", "cells_in_the_ending": 1, "outer_planes_before_relaxing": "LaO₂, SiO at 0.9 Å, LaO₂ at 2.1 Å, O₂ at 2.4 Å", "on_the_relaxed_bare_face": "each element's outermost atom lies at a depth of 0.0 Å for O, 1.1 Å for La and 1.1 Å for Si", "note": "The lattice lengths are the unstrained crystal's, and the bare levels the strained film's.", "hse06_gap_eV": 6.95, "r2scan_rvv10_gap_without_spin_orbit_coupling_eV": 5.57, "spin_orbit_coupling_included": true, "bare_ionisation_energy_eV": 7.64, "bare_electron_affinity_eV": 0.7}, "fit": "1 cell of La₂Si₂O₇(001) on 1 of CaGa₄O₇(100), with [100] along [001], in 51.2 Å² and 138 atoms; the film is strained by +4.2% and +3.6% in the plane and −2.9% along its normal", "values": {"valence_offset_eV": 0.62, "conduction_offset_eV": 3.08, "work_of_separation_J_per_m2": 2.17, "shortest_distance_across_A": 1.85, "interface_dipole_eV": -0.02, "alignment": "staggered (type II), with the lower conduction edge in CaGa₄O₇ and the higher valence edge in La₂Si₂O₇"}, "standard_errors": {"work_of_separation_J_per_m2": 0.02, "valence_offset_eV": 0.18, "conduction_offset_eV": 0.18, "interface_dipole_eV": 0.47, "shortest_distance_across_A": 0.01}, "definitions": {"valence_offset_eV": "The film's valence edge less the substrate's.", "conduction_offset_eV": "The film's conduction edge less the substrate's.", "work_of_separation_J_per_m2": "The energy to part the interface into two relaxed slabs, with the film still strained.", "shortest_distance_across_A": "The shortest distance between an atom of the substrate and one of the film.", "interface_dipole_eV": "How far joining raises the film's levels against the substrate's, from where a common vacuum level puts them.", "standard_errors": "Rough allowances for tied endings, a field in a slab, charge in r²SCAN's bands or a semimetal's gap on the k-mesh. They aren't statistical, and leave out the method's own error."}, "search": ["the learned potential PET-MAD, with D3's dispersion, relaxed 128 placings of 6 pairs of endings, and has a work of separation of 2.21 J/m² for this one", "CaGa₄O₇ ends, before relaxing and in one cell of its face, in O₂, Ga₂ at 0.4 Å, Ga₂O₄ at 1.0 Å, Ca₂O₂ at 2.4 Å", "La₂Si₂O₇ ends, before relaxing and in one cell of its face, in LaO₂, SiO at 0.9 Å, LaO₂ at 2.1 Å, O₂ at 2.4 Å"], "other_endings": ["in the same DFT with La₂Si₂O₇ ending in LaO, O at 0.4 Å, SiO at 1.2 Å, LaO₂ at 2.4 Å, which ranks 0.07 J/m² behind: valence offset +0.98 eV, conduction offset +3.44 eV, dipole −0.97 eV and work of separation 2.13 J/m², with a bare ionisation energy of 6.33 eV for La₂Si₂O₇ and O–Ga nearest across (its joined cell's furthest atom, of O, moved 0.73 Å; less sure, for a field in a slab)", "in the same DFT with CaGa₄O₇ ending in CaO, Ga₂O₄ at 1.5 Å, Ga₂ at 2.0 Å, O₂ at 2.4 Å (the cut goes through a plane of Ca₂O₂, and leaves it partly filled, with CaO), which ranks 0.46 J/m² behind: valence offset −0.02 eV, conduction offset +2.45 eV, dipole +0.30 eV and work of separation 1.56 J/m², with a bare ionisation energy of 7.33 eV for CaGa₄O₇ and O–Ga nearest across (its joined cell's furthest atom, of Ga, moved 1.15 Å; less sure, for a rearranged bare slab)", "another pair of endings ties with the first, in this ranking or in the potential's alone, so its values could have come first"], "bonding": "shortest distance across 1.85 Å (O–Ga, the film's atom first); contacts within 1.17 times their covalent radii and 0.7 Å of both atoms' shortest: O–Ga 3.9 per nm² at 1.85–1.88 Å, La–O 9.8 per nm² at 2.46–3.03 Å", "structure": {"cell_A": [[5.619, 0.0, 0.0], [0.0, 9.117, 0.0], [0.0, 0.0, 51.2]], "symbols": "O O Ga Ga Ga Ga O O O O Ca Ca O O O O O O Ga Ga Ga Ga O O O O Ga Ga Ga Ga O O O O Ca Ca O O O O O O Ga Ga Ga Ga O O O O Ga Ga Ga Ga O O O O Ca Ca O O O O O O Ga Ga Ga Ga O O O O La Si O O La O O O Si Si O O O La O O Si La O O O O La Si O O La O O O Si Si O O O La O O Si La O O O O La Si O O La O O O Si Si O O O La O O Si La O O", "substrate_atoms": 72, "positions_from_the_learned_potential_A": [[2.09, 5.29, 6.9], [4.9, 3.83, 6.9], [0.72, 8.23, 7.59], [3.53, 0.88, 7.6], [0.45, 5.01, 7.57], [3.26, 4.1, 7.56], [2.48, 8.51, 7.71], [5.29, 0.6, 7.71], [5.39, 6.77, 7.77], [2.58, 2.34, 7.77], [0.81, 2.08, 9.23], [3.62, 7.04, 9.24], [0.5, 4.29, 9.33], [3.31, 4.82, 9.33], [4.61, 2.23, 10.6], [1.8, 6.89, 10.6], [2.04, 0.62, 10.61], [4.85, 8.5, 10.61], [4.15, 3.98, 10.71], [1.34, 5.13, 10.71], [3.77, 0.75, 11.24], [0.96, 8.36, 11.24], [2.46, 3.98, 11.65], [5.26, 5.14, 11.65], [3.73, 0.58, 13.11], [0.93, 8.54, 13.11], [2.35, 3.78, 13.52], [5.16, 5.34, 13.52], [2.08, 0.57, 14.02], [4.89, 8.54, 14.02], [4.07, 3.96, 14.11], [1.26, 5.16, 14.11], [1.49, 2.28, 14.11], [4.3, 6.84, 14.11], [2.53, 6.43, 15.55], [5.34, 2.69, 15.55], [2.53, 8.78, 15.55], [5.34, 0.34, 15.55], [0.76, 6.84, 16.99], [3.57, 2.28, 16.99], [3.8, 5.16, 16.99], [0.99, 3.96, 16.99], [0.17, 8.54, 17.08], [2.98, 0.57, 17.08], [5.53, 5.34, 17.58], [2.72, 3.78, 17.58], [4.14, 8.54, 17.98], [1.33, 0.58, 17.98], [5.53, 5.18, 19.48], [2.68, 3.91, 19.48], [3.96, 8.33, 19.81], [1.15, 0.77, 19.82], [3.84, 5.11, 20.33], [1.01, 3.94, 20.41], [0.08, 8.48, 20.33], [2.86, 0.54, 20.44], [3.17, 6.78, 20.36], [0.3, 2.29, 20.36], [4.01, 2.04, 21.69], [1.25, 7.04, 21.55], [4.38, 4.27, 21.87], [1.54, 4.76, 21.97], [2.23, 2.17, 23.34], [5.18, 6.92, 23.17], [5.22, 0.68, 22.98], [2.33, 8.28, 23.17], [1.84, 3.92, 23.63], [4.71, 5.17, 23.43], [1.29, 0.66, 23.74], [4.16, 8.4, 23.49], [0.4, 4.59, 24.61], [3.17, 4.97, 24.45], [3.73, 0.87, 43.37], [1.23, 1.27, 44.3], [5.25, 2.34, 43.2], [2.16, 0.57, 43.19], [1.82, 8.16, 42.84], [4.49, 6.84, 41.99], [2.19, 6.26, 41.88], [3.47, 3.64, 41.9], [1.67, 1.5, 41.83], [0.86, 3.91, 41.54], [2.15, 2.95, 41.21], [4.8, 7.23, 40.47], [0.6, 6.56, 40.0], [4.74, 8.81, 40.04], [3.55, 6.41, 39.7], [4.77, 4.1, 39.68], [2.51, 2.88, 39.65], [5.4, 2.01, 38.75], [4.97, 0.46, 38.6], [1.97, 6.76, 37.9], [0.59, 8.87, 37.79], [3.61, 0.29, 37.68], [0.4, 4.85, 37.65], [3.43, 4.31, 37.54], [2.04, 2.2, 37.43], [4.66, 5.02, 36.73], [4.22, 6.56, 36.58], [1.51, 7.48, 35.7], [4.87, 8.6, 35.63], [0.51, 1.84, 35.52], [4.9, 4.26, 35.31], [3.5, 1.95, 35.2], [4.9, 2.71, 34.83], [1.87, 7.42, 34.12], [3.27, 8.18, 33.75], [1.87, 5.87, 33.64], [0.64, 8.29, 33.44], [1.9, 1.53, 33.32], [5.26, 2.65, 33.26], [2.54, 3.57, 32.37], [2.11, 5.11, 32.22], [4.72, 7.93, 31.52], [3.34, 5.82, 31.41], [0.75, 5.28, 31.3], [3.16, 0.72, 31.27], [0.57, 1.26, 31.17], [4.8, 3.37, 31.06], [1.81, 0.59, 30.31], [1.45, 8.14, 30.14], [4.5, 6.91, 29.42], [1.98, 6.01, 29.29], [3.22, 3.77, 29.22], [2.03, 1.39, 28.9], [0.56, 3.66, 28.89], [1.99, 2.97, 28.44], [4.72, 7.14, 27.85], [0.39, 6.31, 27.26], [4.96, 8.72, 27.6], [3.38, 6.43, 27.19], [4.62, 3.94, 26.82], [2.28, 3.33, 26.9], [4.84, 1.86, 26.16], [5.01, 0.3, 26.12], [1.86, 6.81, 25.43], [0.84, 9.04, 25.41], [3.88, 8.54, 25.31]], "relaxed_positions_A": [[2.09, 5.29, 6.9], [4.9, 3.83, 6.9], [0.72, 8.23, 7.59], [3.53, 0.88, 7.6], [0.45, 5.01, 7.57], [3.26, 4.1, 7.56], [2.48, 8.51, 7.71], [5.29, 0.6, 7.71], [5.39, 6.77, 7.77], [2.58, 2.34, 7.77], [0.81, 2.08, 9.23], [3.62, 7.04, 9.24], [0.5, 4.29, 9.33], [3.31, 4.82, 9.33], [4.61, 2.23, 10.6], [1.8, 6.89, 10.6], [2.04, 0.62, 10.61], [4.85, 8.5, 10.61], [4.15, 3.98, 10.71], [1.34, 5.13, 10.71], [3.77, 0.75, 11.24], [0.96, 8.36, 11.24], [2.46, 3.98, 11.65], [5.26, 5.14, 11.65], [3.73, 0.58, 13.11], [0.93, 8.54, 13.11], [2.35, 3.78, 13.52], [5.16, 5.34, 13.52], [2.08, 0.57, 14.02], [4.89, 8.54, 14.02], [4.07, 3.96, 14.11], [1.26, 5.16, 14.11], [1.49, 2.28, 14.11], [4.3, 6.84, 14.11], [2.53, 6.43, 15.55], [5.34, 2.69, 15.55], [2.53, 8.78, 15.55], [5.34, 0.34, 15.55], [0.76, 6.84, 16.99], [3.57, 2.28, 16.99], [3.8, 5.16, 16.99], [0.99, 3.96, 16.99], [0.17, 8.54, 17.08], [2.98, 0.57, 17.08], [5.53, 5.34, 17.58], [2.72, 3.78, 17.58], [4.14, 8.54, 17.98], [1.33, 0.58, 17.98], [5.51, 5.17, 19.47], [2.67, 3.91, 19.47], [3.97, 8.32, 19.82], [1.15, 0.77, 19.83], [3.82, 5.11, 20.34], [0.99, 3.94, 20.42], [0.1, 8.46, 20.3], [2.88, 0.56, 20.42], [3.17, 6.78, 20.34], [0.3, 2.28, 20.35], [4.0, 2.05, 21.69], [1.25, 7.03, 21.55], [4.45, 4.27, 21.85], [1.6, 4.76, 21.94], [2.21, 2.17, 23.31], [5.16, 6.92, 23.11], [5.22, 0.67, 22.94], [2.32, 8.3, 23.13], [1.83, 3.93, 23.64], [4.7, 5.18, 23.43], [1.28, 0.66, 23.72], [4.15, 8.4, 23.46], [0.4, 4.6, 24.6], [3.16, 4.98, 24.42], [3.74, 0.86, 43.38], [1.24, 1.27, 44.31], [5.26, 2.34, 43.21], [2.17, 0.57, 43.2], [1.83, 8.16, 42.85], [4.5, 6.83, 42.0], [2.2, 6.25, 41.89], [3.48, 3.64, 41.91], [1.68, 1.5, 41.83], [0.87, 3.91, 41.55], [2.16, 2.94, 41.22], [4.81, 7.23, 40.48], [0.61, 6.56, 40.01], [4.75, 8.81, 40.05], [3.56, 6.4, 39.71], [4.79, 4.1, 39.69], [2.52, 2.88, 39.66], [5.41, 2.0, 38.76], [4.98, 0.45, 38.61], [1.98, 6.75, 37.9], [0.6, 8.87, 37.8], [3.62, 0.29, 37.69], [0.41, 4.85, 37.66], [3.44, 4.3, 37.55], [2.05, 2.19, 37.44], [4.67, 5.01, 36.74], [4.23, 6.56, 36.59], [1.52, 7.48, 35.71], [4.88, 8.59, 35.64], [0.52, 1.84, 35.52], [4.91, 4.26, 35.31], [3.51, 1.95, 35.21], [4.91, 2.71, 34.84], [1.88, 7.41, 34.13], [3.28, 8.17, 33.76], [1.88, 5.86, 33.65], [0.65, 8.28, 33.45], [1.91, 1.52, 33.33], [5.27, 2.64, 33.26], [2.55, 3.56, 32.38], [2.12, 5.11, 32.23], [4.74, 7.92, 31.53], [3.35, 5.81, 31.42], [0.76, 5.27, 31.31], [3.17, 0.71, 31.28], [0.58, 1.26, 31.17], [4.81, 3.37, 31.07], [1.82, 0.59, 30.32], [1.46, 8.14, 30.12], [4.5, 6.91, 29.41], [2.0, 6.0, 29.32], [3.23, 3.76, 29.19], [2.04, 1.39, 28.9], [0.57, 3.65, 28.86], [2.0, 2.96, 28.42], [4.73, 7.14, 27.85], [0.4, 6.33, 27.26], [4.93, 8.73, 27.57], [3.41, 6.42, 27.17], [4.62, 3.92, 26.85], [2.3, 3.3, 26.88], [4.85, 1.86, 26.09], [5.0, 0.3, 26.09], [1.88, 6.81, 25.45], [0.83, 9.02, 25.38], [3.86, 8.54, 25.28]], "largest_force_eV_per_A": 0.061}, "notes_on_the_results": {"warnings": ["The slab of CaGa₄O₇ carries a field, by which its levels are put 0.20 eV lower at the interface than in its middle. The values are less sure for that.", "Alone, the slab of La₂Si₂O₇ has rearranged, moving an atom of La by 1.2 Å. Its bare levels are that slab's, and the work is measured against it."]}, "run_times": ["structure search with the learned potential PET-MAD and D3 (138 atoms): 594 s on 16 vCPUs (Intel Xeon).", "r²SCAN+rVV10 potentials and edges of a bulk crystal in our DFT code, 2 runs (24 to 44 atoms): 10 to 11 s each on 16 vCPUs (AMD EPYC).", "HSE06 band edges of a bulk crystal in our DFT code, 2 runs (24 to 44 atoms): 11 to 19 s each on 60 vCPUs (AMD EPYC).", "r²SCAN+rVV10 relaxation of a slab in our DFT code, 7 runs (66 to 138 atoms): 43 to 301 s each on 16 vCPUs (AMD EPYC, Intel Xeon).", "r²SCAN+rVV10 single point of a slab in our DFT code, 7 runs (66 to 138 atoms): 21 to 104 s each on 16 vCPUs (AMD EPYC, Intel Xeon)."]}